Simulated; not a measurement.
{"material": "F-43m BP(110) on Fd-3m Ge(110)", "family": "junctions of semiconductors and insulators", "design": {"substrate": "Ge", "film": "BP", "fit": 1}, "method": "One abrupt interface between two stoichiometric slabs in vacuum, at 0 K, with the film strained to the substrate. Indices are on the axes of each space group's standard setting. Each crystal was relaxed beforehand in r²SCAN+rVV10 in VASP. The learned potential PET-MAD ranked its faces and endings, and with D3 chose the arrangement, and but for magnetic metals and some other magnets set the film's thinning and inner displacements and each slab's far face, which DFT holds as they are. r²SCAN+rVV10 in our DFT code (PAW, 480 eV, dipole correction) relaxed up to 6 Å on each side of the interface, and the same atoms of each slab alone, for up to three pairs of endings. The values are those of the pair with the highest work of separation less the cost of its two cuts, which is the potential's less what the bare slabs gain in DFT. Band edges are those of the unstrained bulk crystals in HSE06, plus any spin–orbit shift from r²SCAN in VASP, lined up by the atoms' potentials in each slab's middle, and followed to the interface along any field there.", "check_against_measurements": {"summary": "The valence offsets were compared with published measurements on 103 pairs, whatever face was measured, and the conduction offsets on 40, many of them derived from measured gaps. They were 0.91 and 0.93 eV off (root mean square). Half of the valence offsets were within 0.38 eV, but 19 missed by over 1 eV, and the worst by 3.9 eV. Sorted afterwards, those with a face that is said to be made neutral by a partly filled plane, or with a warning of a field, did no better than predicting no change, and those with a gap of over 6 eV were about 1.2 eV off. The work and the dipole are unchecked. About a fifth of the library was added after this comparison: most of its magnets, ordered alloys and semimetals, every crystal of over 24 atoms, and those with Pr, Nd or a noble gas.", "properties": {"valence offset": {"bar": "missed, with a mean error in a change of 0.92 eV, against a bar of 0.35 and 1.76 for predicting no change", "least_change_taken_as_resolved": "0.95 eV"}, "conduction offset": {"bar": "missed, with a mean error in a change of 0.70 eV, against a bar of 0.35 and 1.42 for predicting no change", "least_change_taken_as_resolved": "0.95 eV"}}}, "known_limit": "Our DFT code often warns that a k-mesh, which is shifted off Γ, lacks the crystal's symmetry. For 107 bulk crystals with that warning, the HSE06 gaps were within 0.1 eV of VASP's. Its effect on the slabs is untested.", "warnings": ["Nothing tests how far the two crystals would react in time, or whether this interface could be grown. Other faces, endings or oxygen contents can give very different values."], "caution": "Some of these results are doubtful; see the notes after them.", "substrate": {"formula": "Ge", "space_group": "Fd-3m", "lattice_lengths_A": [5.658, 5.658, 5.658], "face": "(110)", "cells_in_the_ending": 1, "outer_planes_before_relaxing": "Ge₂, Ge₂ at 2.0 Å", "hse06_gap_eV": 0.67, "r2scan_rvv10_gap_without_spin_orbit_coupling_eV": 0.44, "spin_orbit_coupling_included": true, "bare_ionisation_energy_eV": 4.75, "bare_electron_affinity_eV": 4.08}, "film": {"formula": "BP", "space_group": "F-43m", "lattice_lengths_A": [4.527, 4.527, 4.527], "face": "(110)", "cells_in_the_ending": 1, "outer_planes_before_relaxing": "BP, BP at 1.6 Å", "on_the_relaxed_bare_face": "each element's outermost atom lies at a depth of 0.0 Å for P and 0.5 Å for B", "note": "The lattice lengths are the unstrained crystal's, and the bare levels the strained film's.", "hse06_gap_eV": 1.95, "r2scan_rvv10_gap_without_spin_orbit_coupling_eV": 1.38, "spin_orbit_coupling_included": false, "bare_ionisation_energy_eV": 6.26, "bare_electron_affinity_eV": 4.31}, "fit": "3 cells of BP(110) on 2 of Ge(110), with [1-1-2] along [001], in 45.3 Å² and 132 atoms; the film is strained by +2.1% and +2.1% in the plane and −0.5% along its normal", "values": {"valence_offset_eV": -0.82, "conduction_offset_eV": 0.46, "work_of_separation_J_per_m2": 2.12, "shortest_distance_across_A": 2.05, "interface_dipole_eV": 0.68, "alignment": "straddling (type I), with the lower conduction edge in Ge and the higher valence edge in Ge"}, "standard_errors": {}, "definitions": {"valence_offset_eV": "The film's valence edge less the substrate's.", "conduction_offset_eV": "The film's conduction edge less the substrate's.", "work_of_separation_J_per_m2": "The energy to part the interface into two relaxed slabs, with the film still strained.", "shortest_distance_across_A": "The shortest distance between an atom of the substrate and one of the film.", "interface_dipole_eV": "How far joining raises the film's levels against the substrate's, from where a common vacuum level puts them."}, "search": ["the learned potential PET-MAD, with D3's dispersion, relaxed 32 placings, and has a work of separation of 2.12 J/m² for this one", "Ge ends, before relaxing and in one cell of its face, in Ge₂, Ge₂ at 2.0 Å", "BP ends, before relaxing and in one cell of its face, in BP, BP at 1.6 Å", "the far face of Ge, away from the interface, is capped with hydrogen, which the count of atoms includes"], "other_endings": [], "bonding": "shortest distance across 2.05 Å (B–Ge, the film's atom first); contacts within 1.17 times their covalent radii and 0.7 Å of both atoms' shortest: B–Ge 6.6 per nm² at 2.05–2.25 Å, P–Ge 6.6 per nm² at 2.28–2.56 Å", "structure": {"cell_A": [[0.0, 5.658, 0.0], [-8.002, 0.0, 0.0], [0.0, 0.0, 57.6]], "symbols": "Ge Ge Ge Ge Ge Ge Ge Ge Ge Ge Ge Ge Ge Ge Ge Ge Ge Ge Ge Ge Ge Ge H H Ge Ge Ge Ge Ge Ge Ge Ge Ge Ge Ge Ge Ge Ge Ge Ge Ge Ge Ge Ge Ge Ge H H B P B P B P B P B P B P B P B P B P B P B P B P B P B P B P B P B P B P B P B P B P B P B P B P B P B P B P B P B P B P B P B P B P B P B P B P B P B P B P B P B P B P", "substrate_atoms": 48, "positions_from_the_learned_potential_A": [[-2.0, 4.23, 8.17], [-4.0, 2.85, 8.17], [-4.0, 1.42, 10.14], [-2.0, 0.0, 10.14], [-2.0, 4.25, 12.14], [-4.0, 2.83, 12.14], [-4.0, 1.41, 14.14], [-2.0, 5.66, 14.14], [-2.0, 4.24, 16.14], [-4.0, 2.83, 16.14], [-4.0, 1.41, 18.14], [-2.0, 0.0, 18.14], [-2.0, 4.24, 20.14], [-4.0, 2.83, 20.14], [-4.0, 1.41, 22.14], [-2.0, 5.66, 22.14], [-1.98, 4.23, 24.17], [-4.02, 2.84, 24.18], [-4.01, 1.29, 26.1], [-1.96, 0.09, 26.11], [-1.65, 5.04, 28.4], [-4.54, 1.84, 28.41], [-2.0, 5.14, 6.92], [-3.99, 1.94, 6.92], [-6.0, 4.23, 8.17], [-8.0, 2.85, 8.17], [-8.0, 1.42, 10.14], [-6.0, 0.0, 10.14], [-6.0, 4.25, 12.14], [-8.0, 2.83, 12.14], [0.0, 1.41, 14.14], [-6.0, 5.66, 14.14], [-6.0, 4.24, 16.14], [0.0, 2.83, 16.14], [0.0, 1.41, 18.14], [-6.0, 0.0, 18.14], [-6.0, 4.24, 20.14], [0.0, 2.83, 20.14], [0.0, 1.41, 22.14], [-6.0, 5.66, 22.14], [-6.03, 4.24, 24.11], [-7.99, 2.82, 24.12], [-0.0, 1.51, 26.17], [-6.02, 5.59, 26.12], [-5.85, 3.85, 27.88], [-0.14, 3.14, 28.05], [-6.0, 5.14, 6.92], [-7.99, 1.94, 6.92], [-3.4, 1.45, 50.23], [-2.61, 5.39, 50.68], [-3.27, 4.46, 49.01], [-2.58, 2.61, 48.99], [-3.27, 1.62, 47.39], [-2.6, 5.4, 47.4], [-3.27, 4.45, 45.8], [-2.6, 2.57, 45.8], [-3.27, 1.62, 44.21], [-2.6, 5.4, 44.21], [-3.27, 4.45, 42.62], [-2.6, 2.57, 42.62], [-3.27, 1.62, 41.02], [-2.6, 5.4, 41.02], [-3.27, 4.45, 39.43], [-2.6, 2.57, 39.43], [-3.27, 1.62, 37.84], [-2.6, 5.4, 37.84], [-3.27, 4.45, 36.25], [-2.6, 2.57, 36.25], [-3.27, 1.62, 34.66], [-2.6, 5.4, 34.66], [-3.27, 4.45, 33.08], [-2.6, 2.57, 33.08], [-3.3, 1.61, 31.52], [-2.56, 5.41, 31.51], [-3.14, 4.47, 29.92], [-2.7, 2.55, 29.92], [-6.07, 3.33, 50.23], [-5.28, 1.62, 50.68], [-5.94, 0.69, 49.01], [-5.24, 4.5, 48.99], [-5.94, 3.51, 47.39], [-5.27, 1.63, 47.4], [-5.94, 0.68, 45.8], [-5.27, 4.46, 45.8], [-5.94, 3.51, 44.21], [-5.27, 1.63, 44.21], [-5.94, 0.68, 42.62], [-5.27, 4.46, 42.62], [-5.94, 3.51, 41.02], [-5.27, 1.63, 41.02], [-5.94, 0.68, 39.43], [-5.27, 4.46, 39.43], [-5.94, 3.51, 37.84], [-5.27, 1.63, 37.84], [-5.94, 0.68, 36.25], [-5.27, 4.46, 36.25], [-5.94, 3.51, 34.65], [-5.26, 1.64, 34.66], [-5.95, 0.7, 33.07], [-5.27, 4.48, 33.05], [-5.93, 3.55, 31.43], [-5.29, 1.67, 31.49], [-5.86, 0.76, 29.87], [-5.14, 4.63, 29.9], [-0.73, 5.22, 50.23], [-7.94, 3.51, 50.68], [-0.6, 2.57, 49.01], [-7.91, 0.73, 48.99], [-0.61, 5.39, 47.39], [-7.94, 3.51, 47.4], [-0.6, 2.56, 45.8], [-7.93, 0.69, 45.8], [-0.6, 5.39, 44.21], [-7.93, 3.52, 44.21], [-0.6, 2.56, 42.62], [-7.93, 0.69, 42.62], [-0.6, 5.39, 41.02], [-7.93, 3.52, 41.02], [-0.6, 2.56, 39.43], [-7.93, 0.69, 39.43], [-0.6, 5.39, 37.84], [-7.93, 3.52, 37.84], [-0.6, 2.56, 36.25], [-7.93, 0.69, 36.25], [-0.61, 5.39, 34.66], [-7.93, 3.51, 34.65], [-0.6, 2.55, 33.05], [-7.92, 0.67, 33.07], [-0.58, 5.36, 31.49], [-7.95, 3.48, 31.42], [-0.69, 2.41, 29.88], [-7.97, 0.63, 29.85]], "relaxed_positions_A": [[-2.0, 4.23, 8.17], [-4.0, 2.85, 8.17], [-4.0, 1.42, 10.14], [-2.0, 0.0, 10.14], [-2.0, 4.25, 12.14], [-4.0, 2.83, 12.14], [-4.0, 1.41, 14.14], [-2.0, 5.66, 14.14], [-2.0, 4.24, 16.14], [-4.0, 2.83, 16.14], [-4.0, 1.41, 18.14], [-2.0, 0.0, 18.14], [-2.0, 4.24, 20.14], [-4.0, 2.83, 20.14], [-4.0, 1.41, 22.14], [-2.0, 5.66, 22.14], [-1.97, 4.21, 24.16], [-4.03, 2.86, 24.17], [-4.02, 1.3, 26.07], [-1.96, 0.09, 26.08], [-1.67, 5.05, 28.37], [-4.54, 1.84, 28.38], [-2.0, 5.14, 6.92], [-3.99, 1.94, 6.92], [-6.0, 4.23, 8.17], [-8.0, 2.85, 8.17], [-8.0, 1.42, 10.14], [-6.0, 0.0, 10.14], [-6.0, 4.25, 12.14], [-8.0, 2.83, 12.14], [0.0, 1.41, 14.14], [-6.0, 5.66, 14.14], [-6.0, 4.24, 16.14], [0.0, 2.83, 16.14], [0.0, 1.41, 18.14], [-6.0, 0.0, 18.14], [-6.0, 4.24, 20.14], [0.0, 2.83, 20.14], [0.0, 1.41, 22.14], [-6.0, 5.66, 22.14], [-6.04, 4.25, 24.1], [-7.98, 2.8, 24.12], [-0.01, 1.51, 26.18], [-6.02, 5.59, 26.11], [-5.86, 3.85, 27.88], [-0.16, 3.15, 28.05], [-6.0, 5.14, 6.92], [-7.99, 1.94, 6.92], [-3.4, 1.45, 50.24], [-2.61, 5.4, 50.69], [-3.27, 4.46, 49.02], [-2.57, 2.62, 49.01], [-3.27, 1.62, 47.41], [-2.6, 5.4, 47.41], [-3.27, 4.45, 45.82], [-2.6, 2.58, 45.82], [-3.27, 1.63, 44.23], [-2.6, 5.4, 44.23], [-3.27, 4.45, 42.63], [-2.6, 2.58, 42.63], [-3.27, 1.63, 41.04], [-2.6, 5.4, 41.04], [-3.27, 4.45, 39.45], [-2.6, 2.58, 39.45], [-3.27, 1.63, 37.85], [-2.6, 5.4, 37.85], [-3.27, 4.45, 36.26], [-2.6, 2.58, 36.26], [-3.26, 1.63, 34.67], [-2.59, 5.4, 34.67], [-3.26, 4.45, 33.08], [-2.6, 2.57, 33.08], [-3.3, 1.62, 31.51], [-2.56, 5.41, 31.51], [-3.14, 4.48, 29.9], [-2.71, 2.55, 29.91], [-6.07, 3.34, 50.24], [-5.27, 1.63, 50.69], [-5.93, 0.69, 49.02], [-5.24, 4.5, 49.01], [-5.94, 3.51, 47.41], [-5.26, 1.63, 47.41], [-5.93, 0.68, 45.82], [-5.26, 4.46, 45.82], [-5.93, 3.51, 44.23], [-5.26, 1.63, 44.23], [-5.93, 0.68, 42.63], [-5.26, 4.46, 42.63], [-5.93, 3.51, 41.04], [-5.26, 1.63, 41.04], [-5.93, 0.68, 39.45], [-5.26, 4.46, 39.45], [-5.93, 3.51, 37.85], [-5.26, 1.63, 37.85], [-5.93, 0.68, 36.26], [-5.26, 4.46, 36.26], [-5.94, 3.52, 34.66], [-5.26, 1.64, 34.67], [-5.94, 0.7, 33.07], [-5.27, 4.48, 33.06], [-5.92, 3.55, 31.43], [-5.29, 1.68, 31.48], [-5.87, 0.77, 29.85], [-5.14, 4.64, 29.9], [-0.73, 5.22, 50.24], [-7.94, 3.51, 50.69], [-0.6, 2.58, 49.02], [-7.91, 0.73, 49.01], [-0.6, 5.39, 47.41], [-7.93, 3.52, 47.41], [-0.6, 2.57, 45.82], [-7.93, 0.69, 45.82], [-0.6, 5.4, 44.23], [-7.93, 3.52, 44.23], [-0.6, 2.57, 42.63], [-7.93, 0.69, 42.63], [-0.6, 5.4, 41.04], [-7.93, 3.52, 41.04], [-0.6, 2.57, 39.45], [-7.93, 0.69, 39.45], [-0.6, 5.4, 37.85], [-7.93, 3.52, 37.85], [-0.6, 2.57, 36.26], [-7.93, 0.69, 36.26], [-0.6, 5.39, 34.66], [-7.93, 3.51, 34.66], [-0.59, 2.55, 33.05], [-7.92, 0.67, 33.07], [-0.57, 5.36, 31.48], [-7.95, 3.48, 31.42], [-0.7, 2.41, 29.88], [-7.98, 0.62, 29.84]], "largest_force_eV_per_A": 0.068}, "notes_on_the_results": {"warnings": ["Alone, the slab of Ge has states deep in its gap, as a face that isn't fully reconstructed does. Its bare levels, the dipole and the work may therefore be far from a real surface's, and so may the line-up where the crystals hardly bond."]}, "run_times": ["structure search with the learned potential PET-MAD and D3 (132 atoms): 312 s on 16 vCPUs (AMD EPYC).", "r²SCAN+rVV10 potentials and edges of a bulk crystal in our DFT code, 2 runs (2 atoms): 3 to 6 s each on 16 vCPUs (AMD EPYC, Intel Xeon).", "HSE06 band edges of a bulk crystal in our DFT code, 2 runs (2 atoms): 4 to 7 s each on 16 vCPUs (AMD EPYC, Intel Xeon).", "r²SCAN+rVV10 relaxation of a slab in our DFT code, 3 runs (48 to 132 atoms): 44 to 219 s each on 16 vCPUs (AMD EPYC, Intel Xeon).", "r²SCAN+rVV10 single point of a slab in our DFT code, 3 runs (48 to 132 atoms): 28 to 156 s each on 16 vCPUs (AMD EPYC)."]}